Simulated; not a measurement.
{"step": "CH3C(CH)C(CH3)CHO* → CH3C(C)C(CH3)CHO* + H*", "face": "Ru(10-15)", "method": "r²SCAN+rVV10 single points in two plane-wave PAW programs, our DFT code and VASP 6.6.1 (at 600 eV, mostly on its GW or hard potentials, with real-space projectors and from a rough start in RPBE), on a saddle and the minima on its two sides, as rev-vdW-DF2 made them from a learned potential's path. They share the slab of 80 atoms, the k-mesh and the smearing. Both values are without spin, so that they can be compared. rev-vdW-DF2 found no moment at the saddle, though r²SCAN may have a lower, magnetic state. The minima needn't be the lowest states of the reactants and products, and a star marks what is adsorbed. This tests the programs, and says nothing of the functional's own error.", "bonded": {"before": "C to 3 Ru; H to 1 Ru (×2); C to 2 Ru (×2); C to 1 Ru (×2); O to 1 Ru", "top": "C to 3 Ru; H to 1 Ru (×2); C to 2 Ru (×2); C to 1 Ru (×2); O to 1 Ru", "after": "C to 3 Ru; H to 3 Ru; C to 2 Ru (×2); C to 1 Ru (×2); H to 1 Ru; O to 1 Ru"}, "top_above_the_minimum_before_it_eV": {"our DFT code": 0.067, "VASP": 0.066, "difference": "0.001 eV, of values near zero"}, "top_above_the_minimum_after_it_eV": {"our DFT code": 0.794, "VASP": 0.795, "difference": "0.001 eV, 0.1% of their mean size"}, "run_times": ["r²SCAN+rVV10 single point on a slab in our DFT code, with a search for lower electronic states, 3 runs (95 atoms): 254 to 531 s each on 16 vCPUs (AMD EPYC, Intel Xeon)."]}